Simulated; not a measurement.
{"formula": "Rh5Cu5B2", "space_group": "F-43m", "property": "plasma frequency and Fermi velocity", "method": {"name": "r²SCAN", "program": "The DFT code and BoltzTraP2 26.3.1", "known_error": "In our tests on 28 metals, its plasma frequencies missed the measured ones by 13% in the median and were mostly too high, most of all in the magnets Fe and FeSn, at 1.7 and 2.6 times the measured."}, "notes": ["BoltzTraP2 interpolated the bands from 455 irreducible k-points. The sums over the Fermi surface are at 300 K, without spin–orbit coupling. The plasma frequency is Drude's, unscreened. All electrons are taken to have one mean free path λ, which isn't calculated. Correlations that make electrons heavier are left out."], "values": {"plasma_frequency_eV": 1.57, "rms_fermi_velocity_1e5_m_per_s": 1.64, "resistivity_times_mean_free_path_1e-16_ohm_m2": 37.1}, "structure": {"cell": {"a": 10.379}, "sites": [["Rh", "16e", 0.1544, 0.1544, 0.1544], ["Rh", "24f", 0.3093, 0, 0], ["Cu", "16e", 0.9163, 0.9163, 0.9163], ["Cu", "24g", 0.5729, 0.25, 0.25], ["B", "16e", 0.3587, 0.3587, 0.3587]], "relaxed_in": "r²SCAN", "starting_structure": "a guess, made by putting other elements into another crystal's structure, and relaxing or resizing it with learned potentials"}, "ground_state": {"method": "r²SCAN", "program": "dft", "energy_above_hull_meV_per_atom": 1, "magnetic_order": "none"}, "notes_on_the_results": {"notes": ["On their own k-mesh, these sums have 0.41 states per eV and atom at the Fermi level."]}, "run_times": {"this_property": ["r²SCAN single point with band energies, 9 runs (24 atoms, 6×6×6 k-mesh): from 20 s (bands at 35 k-points) to 3.6 min (bands at 320 k-points) on 16 vCPUs, summing to 17 min.", "BoltzTraP2, band interpolation and Boltzmann transport, 5 runs (24 atoms, 15 bands): from 4 s (20 irreducible k-points) to 11 s (455 irreducible k-points) on 4 vCPUs (AMD EPYC), summing to 31 s.", "Together these used 4.5 vCPU-hours."]}}